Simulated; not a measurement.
{"material": "Fm-3m MgSe(100) on Fm-3m BaSe(100)", "family": "junctions of semiconductors and insulators", "design": {"substrate": "BaSe", "film": "MgSe", "fit": 1}, "method": "One abrupt interface between two stoichiometric slabs in vacuum, at 0 K, with the film strained to the substrate. Indices are on the axes of each space group's standard setting. Each crystal was relaxed beforehand in r²SCAN+rVV10 in VASP. The learned potential PET-MAD ranked its faces and endings, and with D3 chose the arrangement, and but for magnetic metals and some other magnets set the film's thinning and inner displacements and each slab's far face, which DFT holds as they are. r²SCAN+rVV10 in our DFT code (PAW, 480 eV, dipole correction) relaxed up to 6 Å on each side of the interface, and the same atoms of each slab alone, for up to three pairs of endings. The values are those of the pair with the highest work of separation less the cost of its two cuts, which is the potential's less what the bare slabs gain in DFT. Band edges are those of the unstrained bulk crystals in HSE06, plus any spin–orbit shift from r²SCAN in VASP, lined up by the atoms' potentials in each slab's middle, and followed to the interface along any field there.", "check_against_measurements": {"summary": "The valence offsets were compared with published measurements on 103 pairs, whatever face was measured, and the conduction offsets on 40, many of them derived from measured gaps. They were 0.91 and 0.93 eV off (root mean square). Half of the valence offsets were within 0.38 eV, but 19 missed by over 1 eV, and the worst by 3.9 eV. Sorted afterwards, those with a face that is said to be made neutral by a partly filled plane, or with a warning of a field, did no better than predicting no change, and those with a gap of over 6 eV were about 1.2 eV off. The work and the dipole are unchecked. About a fifth of the library was added after this comparison: most of its magnets, ordered alloys and semimetals, every crystal of over 24 atoms, and those with Pr, Nd or a noble gas.", "properties": {"valence offset": {"bar": "missed, with a mean error in a change of 0.92 eV, against a bar of 0.35 and 1.76 for predicting no change", "least_change_taken_as_resolved": "0.95 eV"}, "conduction offset": {"bar": "missed, with a mean error in a change of 0.70 eV, against a bar of 0.35 and 1.42 for predicting no change", "least_change_taken_as_resolved": "0.95 eV"}}}, "known_limit": "Our DFT code often warns that a k-mesh, which is shifted off Γ, lacks the crystal's symmetry. For 107 bulk crystals with that warning, the HSE06 gaps were within 0.1 eV of VASP's. Its effect on the slabs is untested.", "warnings": ["Nothing tests how far the two crystals would react in time, or whether this interface could be grown. Other faces, endings or oxygen contents can give very different values."], "substrate": {"formula": "BaSe", "space_group": "Fm-3m", "lattice_lengths_A": [6.609, 6.609, 6.609], "face": "(100)", "cells_in_the_ending": 1, "outer_planes_before_relaxing": "BaSe, BaSe at 3.3 Å", "on_the_relaxed_bare_face": "each element's outermost atom lies at a depth of 0.0 Å for Se and 0.0 Å for Ba", "hse06_gap_eV": 2.67, "r2scan_rvv10_gap_without_spin_orbit_coupling_eV": 2.31, "spin_orbit_coupling_included": true, "bare_ionisation_energy_eV": 4.77, "bare_electron_affinity_eV": 2.1}, "film": {"formula": "MgSe", "space_group": "Fm-3m", "lattice_lengths_A": [5.451, 5.451, 5.451], "face": "(100)", "cells_in_the_ending": 1, "outer_planes_before_relaxing": "MgSe, MgSe at 2.7 Å", "on_the_relaxed_bare_face": "each element's outermost atom lies at a depth of 0.0 Å for Se and 0.3 Å for Mg", "note": "The lattice lengths are the unstrained crystal's, and the bare levels the strained film's.", "hse06_gap_eV": 2.54, "r2scan_rvv10_gap_without_spin_orbit_coupling_eV": 2.47, "spin_orbit_coupling_included": true, "bare_ionisation_energy_eV": 5.54, "bare_electron_affinity_eV": 3.0}, "fit": "8 cells of MgSe(100) on 5 of BaSe(100), with [010] along [01-3], in 109.2 Å² and 172 atoms; the film is strained by −4.2% and −4.2% in the plane and +2.7% along its normal", "values": {"valence_offset_eV": 0.13, "conduction_offset_eV": 0.0, "work_of_separation_J_per_m2": 0.43, "shortest_distance_across_A": 2.65, "interface_dipole_eV": 0.91, "alignment": "between types I and II, as the two conduction edges are nearly level"}, "standard_errors": {}, "definitions": {"valence_offset_eV": "The film's valence edge less the substrate's.", "conduction_offset_eV": "The film's conduction edge less the substrate's.", "work_of_separation_J_per_m2": "The energy to part the interface into two relaxed slabs, with the film still strained.", "shortest_distance_across_A": "The shortest distance between an atom of the substrate and one of the film.", "interface_dipole_eV": "How far joining raises the film's levels against the substrate's, from where a common vacuum level puts them."}, "search": ["the learned potential PET-MAD, with D3's dispersion, relaxed 32 placings, and has a work of separation of 0.51 J/m² for this one", "BaSe ends, before relaxing and in one cell of its face, in BaSe, BaSe at 3.3 Å", "MgSe ends, before relaxing and in one cell of its face, in MgSe, MgSe at 2.7 Å"], "other_endings": [], "bonding": "shortest distance across 2.65 Å (Mg–Se, the film's atom first); contacts within 1.17 times their covalent radii and 0.7 Å of both atoms' shortest: Mg–Se 1.8 per nm² at 2.65 Å, Se–Ba 5.5 per nm² at 3.42–3.74 Å, Mg–Ba 3.7 per nm² at 3.90–4.06 Å", "structure": {"cell_A": [[4.673, 9.347, 0.0], [-9.347, 4.673, 0.0], [0.0, 0.0, 50.4]], "symbols": "Ba Se Ba Se Ba Se Ba Se Ba Se Ba Se Ba Se Ba Se Ba Se Ba Se Ba Se Ba Se Ba Se Ba Se Ba Se Ba Se Ba Se Ba Se Ba Se Ba Se Ba Se Ba Se Ba Se Ba Se Ba Se Ba Se Ba Se Ba Se Ba Se Ba Se Mg Se Mg Se Mg Se Mg Se Mg Se Mg Se Mg Se Mg Se Mg Se Mg Se Mg Se Mg Se Mg Se Mg Se Mg Se Mg Se Mg Se Mg Se Mg Se Mg Se Mg Se Mg Se Mg Se Mg Se Mg Se Mg Se Mg Se Mg Se Mg Se Mg Se Mg Se Mg Se Mg Se Mg Se Mg Se Mg Se Mg Se Mg Se Mg Se Mg Se Mg Se Mg Se Mg Se Mg Se Mg Se Mg Se Mg Se Mg Se Mg Se Mg Se Mg Se Mg Se Mg Se Mg Se Mg Se Mg Se", "substrate_atoms": 60, "positions_from_the_learned_potential_A": [[-2.33, 7.01, 6.82], [-4.67, 4.68, 6.8], [-4.67, 4.68, 10.05], [-2.34, 7.02, 10.05], [-2.34, 7.01, 13.37], [-4.67, 4.67, 13.37], [-4.67, 4.67, 16.67], [-2.34, 7.01, 16.67], [-2.33, 6.99, 20.02], [-4.68, 4.67, 20.01], [-4.69, 4.66, 23.4], [-2.24, 7.1, 23.33], [-2.33, 11.69, 6.82], [-4.67, 9.35, 6.8], [-4.67, 9.35, 10.05], [-2.34, 11.69, 10.05], [-2.34, 11.68, 13.37], [-4.67, 9.35, 13.37], [-4.67, 9.35, 16.67], [-2.34, 11.68, 16.67], [-2.36, 11.69, 20.02], [-4.66, 9.33, 19.93], [-4.78, 9.27, 23.19], [-2.47, 11.58, 23.34], [-7.01, 7.01, 6.82], [0.0, 0.01, 6.8], [-9.34, 4.68, 10.05], [-7.01, 7.02, 10.05], [-7.01, 7.01, 13.37], [0.0, 0.0, 13.37], [0.0, 0.0, 16.67], [-7.01, 7.01, 16.67], [-7.03, 6.98, 19.98], [4.66, 9.33, 19.99], [4.58, 9.35, 23.34], [-7.0, 6.92, 23.14], [2.34, 7.01, 6.82], [0.0, 4.68, 6.8], [0.0, 4.68, 10.05], [2.34, 7.02, 10.05], [2.34, 7.01, 13.37], [-0.0, 4.67, 13.37], [-0.0, 4.67, 16.67], [2.34, 7.01, 16.67], [2.33, 7.0, 19.97], [-0.0, 4.68, 19.99], [0.08, 4.65, 23.36], [2.33, 7.0, 23.13], [-2.33, 2.34, 6.82], [0.0, 9.35, 6.8], [0.0, 9.35, 10.05], [-2.34, 2.34, 10.05], [-2.34, 2.34, 13.37], [-0.0, 9.35, 13.37], [-0.0, 9.35, 16.67], [-2.34, 2.34, 16.67], [-2.33, 2.36, 19.98], [-0.03, 9.36, 19.94], [0.08, 9.4, 23.2], [-2.37, 2.41, 23.14], [-2.96, 11.08, 43.34], [-4.13, 8.75, 43.6], [-4.13, 8.75, 40.81], [-2.96, 11.09, 40.68], [-2.96, 11.09, 37.92], [-4.12, 8.75, 37.92], [-4.12, 8.75, 35.12], [-2.96, 11.09, 35.12], [-2.96, 11.09, 32.33], [-4.12, 8.75, 32.33], [-4.07, 8.79, 29.53], [-2.93, 11.1, 29.51], [-6.48, 9.99, 26.89], [-4.15, 8.83, 26.46], [-5.3, 6.41, 43.34], [-6.46, 4.07, 43.6], [-6.46, 4.08, 40.81], [-5.3, 6.41, 40.68], [-5.29, 6.42, 37.92], [-6.46, 4.08, 37.92], [-6.46, 4.08, 35.12], [-5.29, 6.42, 35.12], [-5.29, 6.42, 32.33], [-6.46, 4.08, 32.33], [-6.44, 4.05, 29.52], [-5.29, 6.44, 29.53], [-8.73, 5.26, 27.09], [-6.4, 4.16, 26.58], [-1.79, 7.58, 43.34], [-2.96, 5.24, 43.6], [-2.96, 5.25, 40.81], [-1.79, 7.58, 40.68], [-1.79, 7.58, 37.92], [-2.96, 5.25, 37.92], [-2.96, 5.25, 35.12], [-1.79, 7.58, 35.12], [-1.79, 7.58, 32.33], [-2.96, 5.25, 32.33], [-2.97, 5.28, 29.52], [-1.8, 7.57, 29.51], [-5.32, 6.52, 26.91], [-3.01, 5.16, 26.57], [1.71, 8.75, 43.34], [0.55, 6.41, 43.6], [0.55, 6.41, 40.81], [1.71, 8.75, 40.68], [1.72, 8.75, 37.92], [0.55, 6.42, 37.92], [0.55, 6.42, 35.12], [1.72, 8.75, 35.12], [1.72, 8.75, 32.33], [0.55, 6.42, 32.33], [0.5, 6.43, 29.53], [1.72, 8.72, 29.52], [-1.91, 7.47, 25.95], [0.48, 6.36, 26.54], [-4.13, 2.91, 43.34], [-0.62, 9.92, 43.6], [-0.62, 9.92, 40.81], [-4.13, 2.91, 40.68], [-4.12, 2.91, 37.92], [-0.62, 9.92, 37.92], [-0.62, 9.92, 35.12], [-4.12, 2.91, 35.12], [-4.12, 2.91, 32.33], [-0.62, 9.92, 32.33], [-0.67, 9.88, 29.49], [-4.12, 2.89, 29.53], [-2.82, 11.21, 25.96], [-0.59, 9.85, 26.48], [-0.62, 4.07, 43.34], [-1.79, 1.74, 43.6], [-1.79, 1.74, 40.81], [-0.62, 4.08, 40.68], [-0.62, 4.08, 37.92], [-1.79, 1.74, 37.92], [-1.79, 1.74, 35.12], [-0.62, 4.08, 35.12], [-0.62, 4.08, 32.33], [-1.79, 1.74, 32.33], [-1.78, 1.71, 29.52], [-0.64, 4.08, 29.64], [-4.1, 2.81, 26.92], [-1.73, 1.69, 26.74], [-6.47, 9.92, 43.34], [-7.63, 7.58, 43.6], [-7.63, 7.58, 40.81], [-6.46, 9.92, 40.68], [-6.46, 9.92, 37.92], [-7.63, 7.58, 37.92], [-7.63, 7.58, 35.12], [-6.46, 9.92, 35.12], [-6.46, 9.92, 32.33], [-7.63, 7.58, 32.33], [-7.63, 7.62, 29.51], [-6.46, 9.95, 29.52], [-0.68, 4.07, 27.09], [-7.69, 7.64, 26.73], [-8.8, 5.24, 43.34], [-5.3, 12.25, 43.6], [-5.3, 12.26, 40.81], [-8.8, 5.24, 40.68], [-8.8, 5.25, 37.92], [-5.29, 12.26, 37.92], [-5.29, 12.26, 35.12], [-8.8, 5.25, 35.12], [-8.8, 5.25, 32.33], [-5.29, 12.26, 32.33], [-5.24, 12.24, 29.51], [-8.77, 5.24, 29.64], [1.75, 8.68, 26.89], [-5.22, 12.3, 26.56]], "relaxed_positions_A": [[-2.33, 7.01, 6.82], [-4.67, 4.68, 6.8], [-4.67, 4.68, 10.05], [-2.34, 7.02, 10.05], [-2.34, 7.01, 13.37], [-4.67, 4.67, 13.37], [-4.67, 4.67, 16.67], [-2.34, 7.01, 16.67], [-2.33, 7.0, 19.99], [-4.68, 4.67, 20.04], [-4.68, 4.66, 23.37], [-2.24, 7.1, 23.35], [-2.33, 11.69, 6.82], [-4.67, 9.35, 6.8], [-4.67, 9.35, 10.05], [-2.34, 11.69, 10.05], [-2.34, 11.68, 13.37], [-4.67, 9.35, 13.37], [-4.67, 9.35, 16.67], [-2.34, 11.68, 16.67], [-2.35, 11.69, 20.0], [-4.66, 9.33, 19.95], [-4.78, 9.28, 23.17], [-2.46, 11.58, 23.35], [-7.01, 7.01, 6.82], [0.0, 0.01, 6.8], [-9.34, 4.68, 10.05], [-7.01, 7.02, 10.05], [-7.01, 7.01, 13.37], [0.0, 0.0, 13.37], [0.0, 0.0, 16.67], [-7.01, 7.01, 16.67], [-7.03, 6.99, 19.96], [4.66, 9.33, 20.01], [4.58, 9.35, 23.32], [-6.99, 6.92, 23.15], [2.34, 7.01, 6.82], [0.0, 4.68, 6.8], [0.0, 4.68, 10.05], [2.34, 7.02, 10.05], [2.34, 7.01, 13.37], [0.0, 4.67, 13.37], [0.0, 4.67, 16.67], [2.34, 7.01, 16.67], [2.33, 7.01, 19.95], [-0.0, 4.68, 20.01], [0.07, 4.65, 23.33], [2.33, 7.0, 23.15], [-2.33, 2.34, 6.82], [0.0, 9.35, 6.8], [0.0, 9.35, 10.05], [-2.34, 2.34, 10.05], [-2.34, 2.34, 13.37], [0.0, 9.35, 13.37], [0.0, 9.35, 16.67], [-2.34, 2.34, 16.67], [-2.33, 2.35, 19.96], [-0.03, 9.36, 19.95], [0.09, 9.4, 23.18], [-2.37, 2.41, 23.15], [-2.96, 11.08, 43.38], [-4.12, 8.75, 43.64], [-4.12, 8.75, 40.85], [-2.96, 11.09, 40.71], [-2.95, 11.09, 37.96], [-4.12, 8.75, 37.96], [-4.12, 8.75, 35.16], [-2.95, 11.09, 35.16], [-2.95, 11.09, 32.36], [-4.12, 8.75, 32.36], [-4.07, 8.8, 29.48], [-2.93, 11.1, 29.56], [-6.48, 9.99, 26.91], [-4.14, 8.83, 26.5], [-5.29, 6.41, 43.38], [-6.46, 4.07, 43.64], [-6.46, 4.08, 40.85], [-5.29, 6.41, 40.71], [-5.29, 6.42, 37.96], [-6.46, 4.08, 37.96], [-6.46, 4.08, 35.16], [-5.29, 6.42, 35.16], [-5.29, 6.42, 32.36], [-6.46, 4.08, 32.36], [-6.44, 4.05, 29.51], [-5.29, 6.44, 29.56], [-8.73, 5.26, 27.11], [-6.4, 4.16, 26.62], [-1.79, 7.58, 43.38], [-2.96, 5.24, 43.64], [-2.96, 5.25, 40.85], [-1.79, 7.58, 40.71], [-1.78, 7.58, 37.96], [-2.95, 5.25, 37.96], [-2.95, 5.25, 35.16], [-1.78, 7.58, 35.16], [-1.78, 7.58, 32.36], [-2.95, 5.25, 32.36], [-2.97, 5.28, 29.5], [-1.8, 7.57, 29.56], [-5.31, 6.52, 26.93], [-3.01, 5.17, 26.62], [1.72, 8.75, 43.38], [0.55, 6.41, 43.64], [0.55, 6.41, 40.85], [1.72, 8.75, 40.71], [1.72, 8.75, 37.96], [0.55, 6.42, 37.96], [0.55, 6.42, 35.16], [1.72, 8.75, 35.16], [1.72, 8.75, 32.36], [0.55, 6.42, 32.36], [0.5, 6.43, 29.5], [1.72, 8.73, 29.55], [-1.9, 7.47, 25.95], [0.49, 6.37, 26.6], [-4.13, 2.91, 43.38], [-0.62, 9.91, 43.64], [-0.62, 9.92, 40.85], [-4.12, 2.91, 40.71], [-4.12, 2.91, 37.96], [-0.62, 9.92, 37.96], [-0.62, 9.92, 35.16], [-4.12, 2.91, 35.16], [-4.12, 2.91, 32.36], [-0.62, 9.92, 32.36], [-0.67, 9.88, 29.46], [-4.12, 2.88, 29.57], [-2.82, 11.21, 25.95], [-0.58, 9.85, 26.51], [-0.62, 4.07, 43.38], [-1.79, 1.74, 43.64], [-1.79, 1.74, 40.85], [-0.62, 4.08, 40.71], [-0.62, 4.08, 37.96], [-1.78, 1.74, 37.96], [-1.78, 1.74, 35.16], [-0.62, 4.08, 35.16], [-0.62, 4.08, 32.36], [-1.78, 1.74, 32.36], [-1.78, 1.71, 29.53], [-0.64, 4.08, 29.67], [-4.1, 2.82, 26.94], [-1.73, 1.7, 26.78], [-6.46, 9.92, 43.38], [-7.63, 7.58, 43.64], [-7.63, 7.58, 40.85], [-6.46, 9.92, 40.71], [-6.46, 9.92, 37.96], [-7.63, 7.58, 37.96], [-7.63, 7.58, 35.16], [-6.46, 9.92, 35.16], [-6.46, 9.92, 32.36], [-7.63, 7.58, 32.36], [-7.63, 7.62, 29.53], [-6.46, 9.95, 29.55], [-0.67, 4.07, 27.11], [-7.68, 7.63, 26.77], [-8.8, 5.24, 43.38], [-5.29, 12.25, 43.64], [-5.29, 12.26, 40.85], [-8.8, 5.24, 40.71], [-8.79, 5.25, 37.96], [-5.29, 12.26, 37.96], [-5.29, 12.26, 35.16], [-8.79, 5.25, 35.16], [-8.79, 5.25, 32.36], [-5.29, 12.26, 32.36], [-5.23, 12.24, 29.49], [-8.77, 5.25, 29.67], [1.75, 8.69, 26.92], [-5.22, 12.31, 26.61]], "largest_force_eV_per_A": 0.015}, "run_times": ["structure search with the learned potential PET-MAD and D3 (172 atoms): 210 s on 16 vCPUs (AMD EPYC).", "r²SCAN+rVV10 potentials and edges of a bulk crystal in our DFT code, 2 runs (2 atoms): 5 to 7 s each on 16 vCPUs (AMD EPYC, Intel Xeon).", "HSE06 band edges of a bulk crystal in our DFT code, 2 runs (2 atoms): 6 s each on 16 vCPUs (AMD EPYC).", "r²SCAN+rVV10 relaxation of a slab in our DFT code, 3 runs (60 to 172 atoms): 41 to 1,429 s each on 16 vCPUs (AMD EPYC, Intel Xeon).", "r²SCAN+rVV10 single point of a slab in our DFT code, 3 runs (60 to 172 atoms): 42 to 445 s each on 16 vCPUs (Intel Xeon)."]}